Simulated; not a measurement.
{"series": "Selective deposition: MoO₂Cl₂ [dichlorodioxomolybdenum] on a layer of SiMe₂(nBu)(NMe₂) [butyl(dimethylamino)dimethylsilane] on each surface", "what_changes": "the surface", "about": "These values are gathered from the members' own records, and the series may have further members that aren't given here. A pair of members is compared in the methods that have both. The methods disagree on it if two put it in opposite orders, each by more than any stated margin, and it's otherwise too close to tell if one is within that margin. Signs are counted likewise. A percentage is null where the mean size is within the margin. Agreement between methods doesn't show that they're right.", "quantities": [{"quantity": "the whole precursor's adsorption energy on the full layer, in eV", "methods_and_checks": ["Plane-wave PAW DFT on slabs in the DFT code. Learned potentials proposed the structures, r²SCAN+rVV10 converged them, and any other method is a single point on those. Energies have no zero-point terms. Each member has the fastest of its searched reactions, by transition-state theory at 250 °C and 10 Pa, so the sort can change along the series. A product can fall back until its by-product leaves, or until a further step uses it up, which is assumed to take a second. An H atom that splits off an arriving molecule on a metal is assumed not to return. The layer is one packing in a small periodic cell, on an ideal slab, and a missing molecule repeats in every cell. A real layer has a range of gaps, and boundaries and dirt, and can spread aside to make room. A co-reactant can also change it, as by hydrolysing a silane's remaining ligands. So these numbers don't say whether a real film grows. No barrier in a layer has been checked against a measurement. Forty cases on layers were searched again, from another seed and with twice the effort. In r²SCAN+rVV10, 76 bound states moved by 0.06 eV on average (5% of the binding), and three were lower by 0.2 to 0.9 eV. 126 reactions' tops moved by 0.15 eV (13% of their mean distance from the gas's level): 12 were lower by 0.2 to 1.3 eV, and 14 higher by 0.2 to 1.0. So the fastest rate at 250 °C moved over a hundredfold on 17 of 75 faces. Both searches share their potentials and their rules for sites, and can miss the same path. These are calculated steps on ideal slabs, and no forecast of whether or where a film grows, even where the methods agree. A rule that we built on such steps called 22 of 50 published cases of selective deposition rightly (44%), where always saying “no selectivity” gets 25."], "members": [{"member": "amorphous Al₂O₃ with 7.2 OH per nm²", "r²SCAN+rVV10": -0.47, "rev-vdW-DF2": -0.37, "optB88-vdW": -0.57, "HSE06-D3(BJ)": -0.55, "ωB97M-V": -0.5}, {"member": "amorphous SiO₂ with 4.1 OH per nm²", "r²SCAN+rVV10": -0.53, "rev-vdW-DF2": -0.46, "optB88-vdW": -0.68, "HSE06-D3(BJ)": -0.68, "ωB97M-V": -0.57}, {"member": "bare Mo(110)", "note": "It's held by a transfer of charge, with no bond, and so this depends on its coverage.", "r²SCAN+rVV10": -1.21, "rev-vdW-DF2": -0.98, "optB88-vdW": -1.21}], "agreement": {"margin": 0.1, "all methods": {"on_each_member's_sign": {"agree": 3, "disagree": 0}, "on_each_pair's_order": {"agree": 2, "disagree": 0, "too_close_to_tell": 1}}, "rev-vdW-DF2 against r²SCAN+rVV10": {"on_each_member's_sign": {"agree": 3, "disagree": 0}, "on_each_pair's_order": {"agree": 2, "disagree": 0, "too_close_to_tell": 1}, "mean_difference": 0.133, "mean_absolute_difference_as_percent_of_the_mean_size": 18.1, "mean_absolute_difference_in_changes_between_members_as_percent_of_their_mean_size": 21.6}, "optB88-vdW against r²SCAN+rVV10": {"on_each_member's_sign": {"agree": 3, "disagree": 0}, "on_each_pair's_order": {"agree": 2, "disagree": 0, "too_close_to_tell": 1}, "mean_difference": -0.0833, "mean_absolute_difference_as_percent_of_the_mean_size": 11.3, "mean_absolute_difference_in_changes_between_members_as_percent_of_their_mean_size": 20.3}, "HSE06-D3(BJ) against r²SCAN+rVV10": {"on_each_member's_sign": {"agree": 2, "disagree": 0}, "on_each_pair's_order": {"agree": 0, "disagree": 0, "too_close_to_tell": 1}, "mean_difference": -0.115, "mean_absolute_difference_as_percent_of_the_mean_size": 23.0, "mean_absolute_difference_in_changes_between_members_as_percent_of_their_mean_size": null}, "ωB97M-V against r²SCAN+rVV10": {"on_each_member's_sign": {"agree": 2, "disagree": 0}, "on_each_pair's_order": {"agree": 0, "disagree": 0, "too_close_to_tell": 1}, "mean_difference": -0.035, "mean_absolute_difference_as_percent_of_the_mean_size": 7.0, "mean_absolute_difference_in_changes_between_members_as_percent_of_their_mean_size": null}}}, {"quantity": "the energy of the fastest reaction's top on the full layer, from the reactants, in eV", "methods_and_checks": ["Plane-wave PAW DFT on slabs in the DFT code. Learned potentials proposed the structures, r²SCAN+rVV10 converged them, and any other method is a single point on those. Energies have no zero-point terms. Each member has the fastest of its searched reactions, by transition-state theory at 250 °C and 10 Pa, so the sort can change along the series. A product can fall back until its by-product leaves, or until a further step uses it up, which is assumed to take a second. An H atom that splits off an arriving molecule on a metal is assumed not to return. The layer is one packing in a small periodic cell, on an ideal slab, and a missing molecule repeats in every cell. A real layer has a range of gaps, and boundaries and dirt, and can spread aside to make room. A co-reactant can also change it, as by hydrolysing a silane's remaining ligands. So these numbers don't say whether a real film grows. No barrier in a layer has been checked against a measurement. Forty cases on layers were searched again, from another seed and with twice the effort. In r²SCAN+rVV10, 76 bound states moved by 0.06 eV on average (5% of the binding), and three were lower by 0.2 to 0.9 eV. 126 reactions' tops moved by 0.15 eV (13% of their mean distance from the gas's level): 12 were lower by 0.2 to 1.3 eV, and 14 higher by 0.2 to 1.0. So the fastest rate at 250 °C moved over a hundredfold on 17 of 75 faces. Both searches share their potentials and their rules for sites, and can miss the same path. These are calculated steps on ideal slabs, and no forecast of whether or where a film grows, even where the methods agree. A rule that we built on such steps called 22 of 50 published cases of selective deposition rightly (44%), where always saying “no selectivity” gets 25."], "members": [{"member": "amorphous Al₂O₃ with 7.2 OH per nm²", "note": "O–[C₆H₁₅Si]* + MoO₂Cl₂ → O–MoOCl₂(O[C₆H₁₅Si])*, where the inhibitor's group is in square brackets.", "r²SCAN+rVV10": 0.72, "rev-vdW-DF2": 0.91, "optB88-vdW": 0.73, "HSE06-D3(BJ)": 0.65, "ωB97M-V": 0.7}, {"member": "amorphous SiO₂ with 4.1 OH per nm²", "note": "O–H* + MoO₂Cl₂ → O–MoO₂Cl* + HCl.", "r²SCAN+rVV10": 0.44, "rev-vdW-DF2": 0.56, "optB88-vdW": 0.36, "HSE06-D3(BJ)": 0.37, "ωB97M-V": 0.47}, {"member": "bare Mo(110)", "note": "MoO₂Cl₂ → MoO₂Cl* + Cl*. It's taken to have no barrier, which DFT didn't test. Somewhere on its path inhibitors have moved across the face, with no barrier calculated for that."}], "agreement": {"margin": 0.1, "all methods": {"on_each_member's_sign": {"agree": 2, "disagree": 0}, "on_each_pair's_order": {"agree": 1, "disagree": 0}}, "rev-vdW-DF2 against r²SCAN+rVV10": {"on_each_member's_sign": {"agree": 2, "disagree": 0}, "on_each_pair's_order": {"agree": 1, "disagree": 0}, "mean_difference": 0.155, "mean_absolute_difference_as_percent_of_the_mean_size": 26.7, "mean_absolute_difference_in_changes_between_members_as_percent_of_their_mean_size": 25.0}, "optB88-vdW against r²SCAN+rVV10": {"on_each_member's_sign": {"agree": 2, "disagree": 0}, "on_each_pair's_order": {"agree": 1, "disagree": 0}, "mean_difference": -0.035, "mean_absolute_difference_as_percent_of_the_mean_size": 7.8, "mean_absolute_difference_in_changes_between_members_as_percent_of_their_mean_size": 32.1}, "HSE06-D3(BJ) against r²SCAN+rVV10": {"on_each_member's_sign": {"agree": 2, "disagree": 0}, "on_each_pair's_order": {"agree": 1, "disagree": 0}, "mean_difference": -0.07, "mean_absolute_difference_as_percent_of_the_mean_size": 12.1, "mean_absolute_difference_in_changes_between_members_as_percent_of_their_mean_size": 0.0}, "ωB97M-V against r²SCAN+rVV10": {"on_each_member's_sign": {"agree": 2, "disagree": 0}, "on_each_pair's_order": {"agree": 1, "disagree": 0}, "mean_difference": 0.005, "mean_absolute_difference_as_percent_of_the_mean_size": 4.3, "mean_absolute_difference_in_changes_between_members_as_percent_of_their_mean_size": 17.9}}}, {"quantity": "the whole precursor's adsorption energy on the layer with one molecule missing, in eV", "methods_and_checks": ["Plane-wave PAW DFT on slabs in the DFT code. Learned potentials proposed the structures, r²SCAN+rVV10 converged them, and any other method is a single point on those. Energies have no zero-point terms. Each member has the fastest of its searched reactions, by transition-state theory at 250 °C and 10 Pa, so the sort can change along the series. A product can fall back until its by-product leaves, or until a further step uses it up, which is assumed to take a second. An H atom that splits off an arriving molecule on a metal is assumed not to return. The layer is one packing in a small periodic cell, on an ideal slab, and a missing molecule repeats in every cell. A real layer has a range of gaps, and boundaries and dirt, and can spread aside to make room. A co-reactant can also change it, as by hydrolysing a silane's remaining ligands. So these numbers don't say whether a real film grows. No barrier in a layer has been checked against a measurement. Forty cases on layers were searched again, from another seed and with twice the effort. In r²SCAN+rVV10, 76 bound states moved by 0.06 eV on average (5% of the binding), and three were lower by 0.2 to 0.9 eV. 126 reactions' tops moved by 0.15 eV (13% of their mean distance from the gas's level): 12 were lower by 0.2 to 1.3 eV, and 14 higher by 0.2 to 1.0. So the fastest rate at 250 °C moved over a hundredfold on 17 of 75 faces. Both searches share their potentials and their rules for sites, and can miss the same path. These are calculated steps on ideal slabs, and no forecast of whether or where a film grows, even where the methods agree. A rule that we built on such steps called 22 of 50 published cases of selective deposition rightly (44%), where always saying “no selectivity” gets 25."], "members": [{"member": "amorphous Al₂O₃ with 7.2 OH per nm²", "r²SCAN+rVV10": -1.01, "rev-vdW-DF2": -0.74, "optB88-vdW": -0.98, "HSE06-D3(BJ)": -1.15, "ωB97M-V": -1.07}, {"member": "amorphous SiO₂ with 4.1 OH per nm²", "r²SCAN+rVV10": -0.69, "rev-vdW-DF2": -0.53, "optB88-vdW": -0.74, "HSE06-D3(BJ)": -0.79, "ωB97M-V": -0.67}, {"member": "bare Mo(110)", "r²SCAN+rVV10": -5.33, "rev-vdW-DF2": -4.77, "optB88-vdW": -4.84}], "agreement": {"margin": 0.1, "all methods": {"on_each_member's_sign": {"agree": 3, "disagree": 0}, "on_each_pair's_order": {"agree": 3, "disagree": 0}}, "rev-vdW-DF2 against r²SCAN+rVV10": {"on_each_member's_sign": {"agree": 3, "disagree": 0}, "on_each_pair's_order": {"agree": 3, "disagree": 0}, "mean_difference": 0.33, "mean_absolute_difference_as_percent_of_the_mean_size": 14.1, "mean_absolute_difference_in_changes_between_members_as_percent_of_their_mean_size": 8.6}, "optB88-vdW against r²SCAN+rVV10": {"on_each_member's_sign": {"agree": 3, "disagree": 0}, "on_each_pair's_order": {"agree": 3, "disagree": 0}, "mean_difference": 0.157, "mean_absolute_difference_as_percent_of_the_mean_size": 8.1, "mean_absolute_difference_in_changes_between_members_as_percent_of_their_mean_size": 11.6}, "HSE06-D3(BJ) against r²SCAN+rVV10": {"on_each_member's_sign": {"agree": 2, "disagree": 0}, "on_each_pair's_order": {"agree": 1, "disagree": 0}, "mean_difference": -0.12, "mean_absolute_difference_as_percent_of_the_mean_size": 14.1, "mean_absolute_difference_in_changes_between_members_as_percent_of_their_mean_size": 12.5}, "ωB97M-V against r²SCAN+rVV10": {"on_each_member's_sign": {"agree": 2, "disagree": 0}, "on_each_pair's_order": {"agree": 1, "disagree": 0}, "mean_difference": -0.02, "mean_absolute_difference_as_percent_of_the_mean_size": 4.7, "mean_absolute_difference_in_changes_between_members_as_percent_of_their_mean_size": 25.0}}}, {"quantity": "the energy of the fastest reaction's top on the layer with one molecule missing, from the reactants, in eV", "methods_and_checks": ["Plane-wave PAW DFT on slabs in the DFT code. Learned potentials proposed the structures, r²SCAN+rVV10 converged them, and any other method is a single point on those. Energies have no zero-point terms. Each member has the fastest of its searched reactions, by transition-state theory at 250 °C and 10 Pa, so the sort can change along the series. A product can fall back until its by-product leaves, or until a further step uses it up, which is assumed to take a second. An H atom that splits off an arriving molecule on a metal is assumed not to return. The layer is one packing in a small periodic cell, on an ideal slab, and a missing molecule repeats in every cell. A real layer has a range of gaps, and boundaries and dirt, and can spread aside to make room. A co-reactant can also change it, as by hydrolysing a silane's remaining ligands. So these numbers don't say whether a real film grows. No barrier in a layer has been checked against a measurement. Forty cases on layers were searched again, from another seed and with twice the effort. In r²SCAN+rVV10, 76 bound states moved by 0.06 eV on average (5% of the binding), and three were lower by 0.2 to 0.9 eV. 126 reactions' tops moved by 0.15 eV (13% of their mean distance from the gas's level): 12 were lower by 0.2 to 1.3 eV, and 14 higher by 0.2 to 1.0. So the fastest rate at 250 °C moved over a hundredfold on 17 of 75 faces. Both searches share their potentials and their rules for sites, and can miss the same path. These are calculated steps on ideal slabs, and no forecast of whether or where a film grows, even where the methods agree. A rule that we built on such steps called 22 of 50 published cases of selective deposition rightly (44%), where always saying “no selectivity” gets 25."], "members": [{"member": "amorphous Al₂O₃ with 7.2 OH per nm²", "note": "O–H* + MoO₂Cl₂ → O–MoO₂Cl* + HCl. Somewhere on its path other bonds changed too, or an inhibitor was pushed up.", "r²SCAN+rVV10": -0.2, "rev-vdW-DF2": 0.1, "optB88-vdW": -0.13, "HSE06-D3(BJ)": -0.28, "ωB97M-V": -0.16}, {"member": "amorphous SiO₂ with 4.1 OH per nm²", "note": "O–H* + MoO₂Cl₂ → O–MoO₂Cl* + HCl.", "r²SCAN+rVV10": 0.04, "rev-vdW-DF2": 0.19, "optB88-vdW": 0.0, "HSE06-D3(BJ)": 0.01, "ωB97M-V": 0.15}, {"member": "bare Mo(110)", "note": "MoO₂Cl₂ → MoO₂Cl* + Cl*. It's taken to have no barrier, which DFT didn't test."}], "agreement": {"margin": 0.1, "all methods": {"on_each_member's_sign": {"agree": 0, "disagree": 0, "too_close_to_tell": 2}, "on_each_pair's_order": {"agree": 0, "disagree": 0, "too_close_to_tell": 1}}, "rev-vdW-DF2 against r²SCAN+rVV10": {"on_each_member's_sign": {"agree": 0, "disagree": 0, "too_close_to_tell": 2}, "on_each_pair's_order": {"agree": 0, "disagree": 0, "too_close_to_tell": 1}, "mean_difference": 0.225, "mean_absolute_difference_as_percent_of_the_mean_size": 187.5, "mean_absolute_difference_in_changes_between_members_as_percent_of_their_mean_size": 62.5}, "optB88-vdW against r²SCAN+rVV10": {"on_each_member's_sign": {"agree": 1, "disagree": 0, "too_close_to_tell": 1}, "on_each_pair's_order": {"agree": 1, "disagree": 0}, "mean_difference": 0.015, "mean_absolute_difference_as_percent_of_the_mean_size": 45.8, "mean_absolute_difference_in_changes_between_members_as_percent_of_their_mean_size": 45.8}, "HSE06-D3(BJ) against r²SCAN+rVV10": {"on_each_member's_sign": {"agree": 1, "disagree": 0, "too_close_to_tell": 1}, "on_each_pair's_order": {"agree": 1, "disagree": 0}, "mean_difference": -0.055, "mean_absolute_difference_as_percent_of_the_mean_size": 45.8, "mean_absolute_difference_in_changes_between_members_as_percent_of_their_mean_size": 20.8}, "ωB97M-V against r²SCAN+rVV10": {"on_each_member's_sign": {"agree": 1, "disagree": 0, "too_close_to_tell": 1}, "on_each_pair's_order": {"agree": 1, "disagree": 0}, "mean_difference": 0.075, "mean_absolute_difference_as_percent_of_the_mean_size": 62.5, "mean_absolute_difference_in_changes_between_members_as_percent_of_their_mean_size": 29.2}}}]}